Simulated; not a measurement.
{"material": "Cmm2 V₂MoO₈(010) on Fd-3m Si(110)", "family": "junctions of semiconductors and insulators", "design": {"substrate": "Si", "film": "V2MoO8", "fit": 1}, "method": "One abrupt interface between two stoichiometric slabs in vacuum, at 0 K, with the film strained to the substrate. Indices are on the axes of each space group's standard setting. Each crystal was relaxed beforehand in r²SCAN+rVV10 in VASP. The learned potential PET-MAD ranked its faces and endings, and with D3 chose the arrangement, and but for magnetic metals and some other magnets set the film's thinning and inner displacements and each slab's far face, which DFT holds as they are. r²SCAN+rVV10 in our DFT code (PAW, 480 eV, dipole correction) relaxed up to 6 Å on each side of the interface, and the same atoms of each slab alone, for up to three pairs of endings. The values are those of the pair with the highest work of separation less the cost of its two cuts, which is the potential's less what the bare slabs gain in DFT. Band edges are those of the unstrained bulk crystals in HSE06, plus any spin–orbit shift from r²SCAN in VASP, lined up by the atoms' potentials in each slab's middle, and followed to the interface along any field there.", "check_against_measurements": {"summary": "The valence offsets were compared with published measurements on 103 pairs, whatever face was measured, and the conduction offsets on 40, many of them derived from measured gaps. They were 0.91 and 0.93 eV off (root mean square). Half of the valence offsets were within 0.38 eV, but 19 missed by over 1 eV, and the worst by 3.9 eV. Sorted afterwards, those with a face that is said to be made neutral by a partly filled plane, or with a warning of a field, did no better than predicting no change, and those with a gap of over 6 eV were about 1.2 eV off. The work and the dipole are unchecked. About a fifth of the library was added after this comparison: most of its magnets, ordered alloys and semimetals, every crystal of over 24 atoms, and those with Pr, Nd or a noble gas.", "properties": {"valence offset": {"bar": "missed, with a mean error in a change of 0.92 eV, against a bar of 0.35 and 1.76 for predicting no change", "least_change_taken_as_resolved": "0.95 eV"}, "conduction offset": {"bar": "missed, with a mean error in a change of 0.70 eV, against a bar of 0.35 and 1.42 for predicting no change", "least_change_taken_as_resolved": "0.95 eV"}}}, "known_limit": "Our DFT code often warns that a k-mesh, which is shifted off Γ, lacks the crystal's symmetry. For 107 bulk crystals with that warning, the HSE06 gaps were within 0.1 eV of VASP's. Its effect on the slabs is untested.", "warnings": ["Nothing tests how far the two crystals would react in time, or whether this interface could be grown. Other faces, endings or oxygen contents can give very different values."], "caution": "Some of these results are doubtful; see the notes after them.", "substrate": {"formula": "Si", "space_group": "Fd-3m", "lattice_lengths_A": [5.431, 5.431, 5.431], "face": "(110)", "cells_in_the_ending": 1, "outer_planes_before_relaxing": "Si₂, Si₂ at 1.9 Å", "hse06_gap_eV": 1.12, "r2scan_rvv10_gap_without_spin_orbit_coupling_eV": 0.72, "spin_orbit_coupling_included": false, "bare_ionisation_energy_eV": 5.51, "bare_electron_affinity_eV": 4.39}, "film": {"formula": "V2MoO8", "space_group": "Cmm2", "lattice_lengths_A": [3.654, 19.198, 3.999], "face": "(010)", "cells_in_the_ending": 1, "outer_planes_before_relaxing": "O, VO at 0.4 Å, O at 2.1 Å", "on_the_relaxed_bare_face": "each element's outermost atom lies at a depth of 0.0 Å for O, 0.5 Å for V and 4.1 Å for Mo", "note": "The lattice lengths are the unstrained crystal's, and the bare levels the strained film's.", "hse06_gap_eV": 1.95, "r2scan_rvv10_gap_without_spin_orbit_coupling_eV": 1.01, "spin_orbit_coupling_included": true, "bare_ionisation_energy_eV": 7.96, "bare_electron_affinity_eV": 6.01}, "fit": "3 cells of V₂MoO₈(010) on 2 of Si(110), with [001] along [1-10], in 41.7 Å² and 151 atoms; the film is strained by −0.9% and −4.0% in the plane and +1.2% along its normal", "values": {"valence_offset_eV": -0.94, "conduction_offset_eV": -0.11, "work_of_separation_J_per_m2": 2.54, "shortest_distance_across_A": 1.68, "interface_dipole_eV": 1.51, "alignment": "between types I and II, as the two conduction edges are nearly level"}, "standard_errors": {}, "definitions": {"valence_offset_eV": "The film's valence edge less the substrate's.", "conduction_offset_eV": "The film's conduction edge less the substrate's.", "work_of_separation_J_per_m2": "The energy to part the interface into two relaxed slabs, with the film still strained.", "shortest_distance_across_A": "The shortest distance between an atom of the substrate and one of the film.", "interface_dipole_eV": "How far joining raises the film's levels against the substrate's, from where a common vacuum level puts them."}, "search": ["the learned potential PET-MAD, with D3's dispersion, relaxed 32 placings, and has a work of separation of 2.68 J/m² for this one", "Si ends, before relaxing and in one cell of its face, in Si₂, Si₂ at 1.9 Å", "V₂MoO₈ ends, before relaxing and in one cell of its face, in O, VO at 0.4 Å, O at 2.1 Å", "the far face of Si, away from the interface, is capped with hydrogen, which the count of atoms includes"], "other_endings": [], "bonding": "shortest distance across 1.68 Å (O–Si, the film's atom first); contacts within 1.17 times their covalent radii and 0.7 Å of both atoms' shortest: O–Si 9.6 per nm² at 1.68–1.69 Å", "structure": {"cell_A": [[3.84, 0.0, 0.0], [0.0, 10.862, 0.0], [0.0, 0.0, 64.8]], "symbols": "Si Si Si Si Si Si Si Si Si Si Si Si Si Si Si Si Si Si Si Si Si Si Si Si H H Si Si Si Si Si Si Si Si Si Si Si Si Si Si Si Si Si Si Si Si Si Si Si Si H H O V O O Mo O O O O V O O V O O Mo O O O O V O O V O O Mo O O O O V O O V O O Mo O O O O V O O V O O Mo O O O O V O O V O O Mo O O O O V O O V O O Mo O O O O V O O V O O Mo O O O O V O O V O O Mo O O O O V O", "substrate_atoms": 52, "positions_from_the_learned_potential_A": [[0.01, 1.35, 7.72], [1.93, 0.02, 7.72], [1.93, 4.08, 9.61], [0.01, 2.72, 9.62], [0.0, 1.36, 11.53], [1.92, 0.0, 11.53], [1.92, 4.07, 13.44], [0.0, 2.72, 13.44], [0.0, 1.36, 15.36], [1.92, 0.0, 15.36], [1.92, 4.07, 17.28], [0.0, 2.72, 17.28], [0.0, 1.36, 19.2], [1.92, 0.0, 19.2], [1.92, 4.07, 21.12], [0.0, 2.72, 21.12], [0.0, 1.36, 23.04], [1.92, 0.0, 23.04], [1.92, 4.18, 25.03], [3.84, 2.85, 24.88], [3.84, 1.3, 26.57], [1.92, 0.07, 26.55], [1.92, 3.68, 28.78], [0.0, 2.39, 28.58], [0.01, 2.22, 6.5], [1.93, 10.01, 6.5], [0.01, 6.79, 7.72], [1.93, 5.45, 7.72], [1.93, 9.51, 9.61], [0.01, 8.15, 9.62], [0.0, 6.79, 11.53], [1.92, 5.44, 11.53], [1.92, 9.5, 13.44], [0.0, 8.15, 13.44], [0.0, 6.79, 15.36], [1.92, 5.43, 15.36], [1.92, 9.5, 17.28], [0.0, 8.15, 17.28], [0.0, 6.79, 19.2], [1.92, 5.43, 19.2], [1.92, 9.5, 21.12], [0.0, 8.15, 21.12], [0.0, 6.79, 23.04], [1.92, 5.43, 23.04], [1.92, 9.37, 24.87], [3.84, 8.03, 25.03], [3.84, 6.76, 27.08], [1.92, 5.4, 27.12], [1.91, 9.8, 28.51], [3.83, 8.53, 28.64], [0.01, 7.65, 6.5], [1.93, 4.58, 6.5], [3.75, 9.02, 58.3], [0.2, 10.64, 57.88], [1.8, 7.18, 58.14], [0.06, 7.07, 56.14], [0.28, 7.12, 54.25], [1.99, 7.09, 54.26], [3.76, 8.9, 54.25], [0.06, 10.68, 52.37], [1.95, 7.21, 50.61], [0.36, 7.01, 50.62], [0.09, 8.93, 50.18], [0.08, 7.11, 48.6], [0.36, 8.82, 48.16], [1.95, 9.07, 48.19], [0.05, 8.87, 46.42], [0.3, 8.8, 44.53], [2.0, 8.92, 44.53], [3.77, 7.07, 44.54], [0.06, 8.87, 42.65], [1.95, 9.02, 40.89], [0.36, 8.82, 40.9], [0.09, 7.12, 40.47], [0.08, 8.92, 38.88], [0.36, 10.63, 38.44], [1.95, 7.26, 38.47], [0.05, 7.06, 36.7], [0.22, 7.1, 34.86], [1.96, 7.12, 34.81], [3.73, 8.94, 34.54], [0.07, 10.73, 32.31], [1.95, 7.01, 30.93], [0.34, 6.98, 31.2], [3.83, 8.66, 30.34], [3.75, 1.77, 58.3], [0.2, 3.4, 57.88], [1.8, 10.8, 58.14], [0.06, 10.69, 56.14], [0.28, 10.74, 54.25], [1.99, 10.72, 54.26], [3.76, 1.66, 54.25], [0.06, 3.44, 52.37], [1.95, 10.83, 50.61], [0.36, 10.63, 50.62], [0.09, 1.69, 50.18], [0.08, 10.73, 48.6], [0.36, 1.58, 48.16], [1.95, 1.83, 48.19], [0.05, 1.63, 46.42], [0.3, 1.56, 44.53], [2.0, 1.68, 44.53], [3.77, 10.69, 44.54], [0.06, 1.63, 42.65], [1.95, 1.78, 40.89], [0.36, 1.58, 40.9], [0.09, 10.74, 40.47], [0.08, 1.68, 38.88], [0.36, 3.39, 38.44], [1.95, 0.02, 38.47], [0.05, 10.68, 36.7], [0.19, 10.71, 34.91], [1.93, 10.71, 34.75], [3.72, 1.62, 34.5], [0.05, 3.48, 32.67], [1.93, 10.58, 30.02], [0.02, 10.72, 30.73], [0.0, 1.75, 30.15], [3.75, 5.39, 58.3], [0.2, 7.02, 57.88], [1.8, 3.56, 58.14], [0.06, 3.45, 56.14], [0.28, 3.49, 54.25], [1.99, 3.47, 54.26], [3.76, 5.28, 54.25], [0.06, 7.06, 52.37], [1.95, 3.59, 50.61], [0.36, 3.39, 50.62], [0.09, 5.31, 50.18], [0.08, 3.49, 48.6], [0.36, 5.2, 48.16], [1.95, 5.45, 48.19], [0.05, 5.25, 46.42], [0.3, 5.18, 44.53], [2.0, 5.3, 44.53], [3.77, 3.45, 44.54], [0.06, 5.25, 42.65], [1.95, 5.4, 40.89], [0.36, 5.2, 40.9], [0.09, 3.5, 40.47], [0.08, 5.3, 38.88], [0.36, 7.01, 38.44], [1.95, 3.64, 38.47], [0.05, 3.44, 36.7], [0.17, 3.45, 34.87], [1.92, 3.44, 34.76], [3.77, 5.26, 34.72], [0.12, 7.04, 32.83], [1.92, 3.64, 30.49], [3.84, 3.63, 31.07], [0.0, 5.33, 30.6]], "relaxed_positions_A": [[0.01, 1.35, 7.72], [1.93, 0.02, 7.72], [1.93, 4.08, 9.61], [0.01, 2.72, 9.62], [0.0, 1.36, 11.53], [1.92, 0.0, 11.53], [1.92, 4.07, 13.44], [0.0, 2.72, 13.44], [0.0, 1.36, 15.36], [1.92, 0.0, 15.36], [1.92, 4.07, 17.28], [0.0, 2.72, 17.28], [0.0, 1.36, 19.2], [1.92, 0.0, 19.2], [1.92, 4.07, 21.12], [0.0, 2.72, 21.12], [0.0, 1.36, 23.04], [1.92, 0.0, 23.04], [1.91, 4.19, 25.05], [3.83, 2.86, 24.88], [3.83, 1.32, 26.59], [1.91, 0.06, 26.58], [1.91, 3.68, 28.82], [-0.01, 2.38, 28.61], [0.01, 2.22, 6.5], [1.93, 10.01, 6.5], [0.01, 6.79, 7.72], [1.93, 5.45, 7.72], [1.93, 9.51, 9.61], [0.01, 8.15, 9.62], [0.0, 6.79, 11.53], [1.92, 5.44, 11.53], [1.92, 9.5, 13.44], [0.0, 8.15, 13.44], [0.0, 6.79, 15.36], [1.92, 5.43, 15.36], [1.92, 9.5, 17.28], [0.0, 8.15, 17.28], [0.0, 6.79, 19.2], [1.92, 5.43, 19.2], [1.92, 9.5, 21.12], [0.0, 8.15, 21.12], [0.0, 6.79, 23.04], [1.92, 5.43, 23.04], [1.91, 9.38, 24.88], [3.83, 8.03, 25.04], [3.83, 6.77, 27.1], [1.91, 5.4, 27.14], [1.89, 9.79, 28.55], [3.81, 8.54, 28.67], [0.01, 7.65, 6.5], [1.93, 4.58, 6.5], [3.9, 8.98, 58.28], [0.36, 10.61, 57.86], [1.95, 7.15, 58.13], [0.21, 7.04, 56.13], [0.44, 7.08, 54.23], [2.14, 7.06, 54.24], [3.91, 8.87, 54.23], [0.22, 10.65, 52.35], [2.1, 7.18, 50.59], [0.52, 6.98, 50.6], [0.24, 8.9, 50.17], [0.23, 7.08, 48.58], [0.52, 8.79, 48.14], [2.11, 9.04, 48.17], [0.21, 8.84, 46.4], [0.45, 8.77, 44.51], [2.16, 8.89, 44.51], [3.93, 7.04, 44.52], [0.22, 8.84, 42.63], [2.1, 8.99, 40.87], [0.52, 8.79, 40.89], [0.24, 7.09, 40.45], [0.23, 8.89, 38.87], [0.52, 10.6, 38.43], [2.11, 7.23, 38.46], [0.21, 7.03, 36.68], [0.31, 7.05, 34.84], [2.01, 7.06, 34.69], [3.76, 8.87, 34.75], [0.03, 10.73, 32.38], [1.93, 7.0, 30.87], [0.31, 6.92, 31.17], [3.8, 8.63, 30.35], [3.9, 1.74, 58.28], [0.36, 3.37, 57.86], [1.95, 10.77, 58.13], [0.21, 10.66, 56.13], [0.44, 10.7, 54.23], [2.14, 10.68, 54.24], [3.91, 1.63, 54.23], [0.22, 3.41, 52.35], [2.1, 10.8, 50.59], [0.52, 10.6, 50.6], [0.24, 1.66, 50.17], [0.23, 10.7, 48.58], [0.52, 1.55, 48.14], [2.11, 1.8, 48.17], [0.21, 1.6, 46.4], [0.45, 1.53, 44.51], [2.16, 1.65, 44.51], [3.93, 10.66, 44.52], [0.22, 1.6, 42.63], [2.1, 1.74, 40.87], [0.52, 1.55, 40.89], [0.24, 10.71, 40.45], [0.23, 1.65, 38.87], [0.52, 3.36, 38.43], [2.11, -0.01, 38.46], [0.21, 10.65, 36.68], [0.26, 10.67, 34.85], [1.95, 10.68, 34.48], [3.73, 1.61, 34.77], [0.03, 3.37, 32.66], [1.91, 10.58, 30.04], [-0.01, 10.66, 30.79], [-0.01, 1.69, 30.14], [3.9, 5.36, 58.28], [0.36, 6.99, 57.86], [1.95, 3.53, 58.13], [0.21, 3.42, 56.13], [0.44, 3.46, 54.23], [2.14, 3.44, 54.24], [3.91, 5.25, 54.23], [0.22, 7.03, 52.35], [2.1, 3.55, 50.59], [0.52, 3.36, 50.6], [0.24, 5.28, 50.17], [0.23, 3.46, 48.58], [0.52, 5.17, 48.14], [2.11, 5.42, 48.17], [0.21, 5.22, 46.4], [0.45, 5.15, 44.51], [2.16, 5.27, 44.51], [3.93, 3.41, 44.52], [0.22, 5.22, 42.63], [2.1, 5.36, 40.87], [0.52, 5.17, 40.89], [0.24, 3.47, 40.45], [0.23, 5.27, 38.87], [0.52, 6.98, 38.43], [2.11, 3.61, 38.46], [0.21, 3.41, 36.68], [0.27, 3.43, 34.85], [1.97, 3.42, 34.57], [3.77, 5.23, 34.78], [0.11, 7.01, 32.8], [1.91, 3.63, 30.51], [3.83, 3.57, 31.07], [-0.03, 5.29, 30.56]], "largest_force_eV_per_A": 0.072}, "notes_on_the_results": {"warnings": ["Alone, the slab of Si has states deep in its gap, as a face that isn't fully reconstructed does. Its bare levels, the dipole and the work may therefore be far from a real surface's, and so may the line-up where the crystals hardly bond.", "The slab of V₂MoO₈ carries a field, by which its levels are put 0.24 eV lower at the interface than in its middle. The values are less sure for that.", "Alone, the slab of V₂MoO₈ has states deep in its gap, as a face that isn't fully reconstructed does. Its bare levels, the dipole and the work may therefore be far from a real surface's, and so may the line-up where the crystals hardly bond.", "The joined cell has next to no gap in r²SCAN, so the offsets depend on how the states there are filled."]}, "run_times": ["structure search with the learned potential PET-MAD and D3 (151 atoms): 309 s on 16 vCPUs (Intel Xeon).", "r²SCAN+rVV10 potentials and edges of a bulk crystal in our DFT code, 2 runs (2 to 11 atoms): 5 to 14 s each on 16 vCPUs (Intel Xeon).", "HSE06 band edges of a bulk crystal in our DFT code, 2 runs (2 to 11 atoms): 6 to 19 s each on 16 vCPUs (Intel Xeon).", "r²SCAN+rVV10 relaxation of a slab in our DFT code, 3 runs (52 to 151 atoms): 94 to 743 s each on 16 vCPUs (AMD EPYC, Intel Xeon).", "r²SCAN+rVV10 single point of a slab in our DFT code, 3 runs (52 to 151 atoms): 22 to 237 s each on 16 vCPUs (AMD EPYC)."]}